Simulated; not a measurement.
{"material": "Pm-3m YMg(110) on R3c LiNbO₃(11-20)", "family": "metals on semiconductors and insulators", "design": {"substrate": "LiNbO3", "film": "YMg", "fit": 1}, "method": "One abrupt interface between two stoichiometric slabs in vacuum, at 0 K, with the film strained to the substrate. Indices are on the axes of each space group's standard setting. Each crystal was relaxed beforehand in r²SCAN+rVV10 in VASP. The learned potential PET-MAD ranked its faces and endings, and with D3 chose the arrangement, and but for magnetic metals and some other magnets set the film's thinning and inner displacements and each slab's far face, which DFT holds as they are. r²SCAN+rVV10 in our DFT code (PAW, 480 eV, dipole correction) relaxed up to 6 Å on each side of the interface, and the same atoms of each slab alone, for up to three pairs of endings. The values are those of the pair with the highest work of separation less the cost of its two cuts, which is the potential's less what the bare slabs gain in DFT. Band edges are those of the unstrained bulk crystals in HSE06, plus any spin–orbit shift from r²SCAN in VASP, lined up by the atoms' potentials in each slab's middle, and followed to the interface along any field there.", "check_against_measurements": {"summary": "The barriers were compared with published measurements on 249 pairs, whatever face was measured and with a pair's two barriers related by its measured gap, and were 0.45 eV off for electrons and 0.53 for holes (root mean square), with the largest misses on wide gaps. Their differences between two substrates under one metal beat predicting none, though for electrons only narrowly without the gaps of over 5 eV, but those between two metals on one substrate didn't: they were 0.44 eV off against 0.38, though 70% of those measured at 0.2 eV or more had the right sign. The works were compared with those of 62 pairs, mostly from liquid drops on ceramics or glass and then raised by 28% (the median by which the solid metals' calculated surface energies exceed their liquids' measured surface tensions), and were 0.76 J/m² too high on average, most of all on nitrides, SiC and diamond, and their differences were worse than predicting none (1.04 against 0.54 J/m²). The dipole is unchecked. Where two metals' barriers were calculated to differ by 0.65 eV or more, the measured difference was typically a third of that, so a ranking of metals is the calculation's, and may not hold in real contacts. The 25 electron barriers that were calculated at 0.6 eV or less, with 1.5 eV or more for holes, were 0.5 eV too low on average. About a fifth of the library was added after this comparison: most of its magnets, ordered alloys and semimetals, every crystal of over 24 atoms, and those with Pr, Nd or a noble gas. Eleven electron barriers with those metals, seven of them Cr's, were then 0.77 eV off, or 0.43 without Cr on BN, which was 2.2 eV too low. Three more were stopped unfinished.", "properties": {"electron barrier": {"bar": "missed, with an error in a change of substrate of 0.63 eV, against a bar of 0.40 and 1.31 for predicting no change", "least_change_taken_as_resolved": "0.65 eV"}, "hole barrier": {"bar": "missed, with an error in a change of substrate of 0.80 eV, against a bar of 0.40 and 1.71 for predicting no change", "least_change_taken_as_resolved": "0.8 eV"}}, "failed": {"a barrier's change between two metals on one substrate": "an error of 0.44 eV, against a bar of 0.40 and 0.38 for predicting no change", "work of separation": "an error in a change of 1.04 J/m², against a bar of 0.45 and 0.54 for predicting no change"}}, "known_limit": "Against measurements of liquid metals on crystals with a gap, this method's works of separation did worse than predicting no change. They are those of ideal, clean faces, and can be many times the measured ones, above all on diamond, SiC and nitrides. Our DFT code often warns that a k-mesh, which is shifted off Γ, lacks the crystal's symmetry. For 107 bulk crystals with that warning, the HSE06 gaps were within 0.1 eV of VASP's. Its effect on the slabs is untested.", "warnings": ["Nothing tests how far the two crystals would react in time, or whether this interface could be grown. Other faces, endings or oxygen contents can give very different values."], "caution": "Some of these results are doubtful; see the notes after them.", "substrate": {"formula": "LiNbO3", "space_group": "R3c", "lattice_lengths_A": [5.112, 5.112, 13.817], "face": "(11-20)", "cells_in_the_ending": 1, "outer_planes_before_relaxing": "O, O at 0.7 Å, O at 1.0 Å, Li₂Nb₂ at 1.7 Å (the cut goes through a plane of O₃, and leaves it partly filled, with O)", "on_the_relaxed_bare_face": "each element's outermost atom lies at a depth of 0.0 Å for O, 1.3 Å for Nb and 1.6 Å for Li", "hse06_gap_eV": 5.04, "r2scan_rvv10_gap_without_spin_orbit_coupling_eV": 4.02, "spin_orbit_coupling_included": true, "bare_ionisation_energy_eV": 9.15, "bare_electron_affinity_eV": 4.11}, "film": {"formula": "YMg", "space_group": "Pm-3m", "lattice_lengths_A": [3.802, 3.802, 3.802], "face": "(110)", "cells_in_the_ending": 1, "outer_planes_before_relaxing": "YMg, YMg at 2.7 Å", "on_the_relaxed_bare_face": "each element's outermost atom lies at a depth of 0.0 Å for Mg and 0.3 Å for Y", "note": "The lattice lengths are the unstrained crystal's, and the bare levels the strained film's.", "bare_work_function_eV": 3.78}, "fit": "2 cells of YMg(110) on 1 of LiNbO₃(11-20), with [1-10] along [1-10-1], in 40.8 Å² and 100 atoms; the film is strained by +4.9% and −4.9% in the plane and +0.5% along its normal", "values": {"electron_barrier_eV": 0.44, "hole_barrier_eV": 4.6, "work_of_separation_J_per_m2": 2.34, "shortest_distance_across_A": 2.02, "interface_dipole_eV": -0.77}, "standard_errors": {}, "definitions": {"electron_barrier_eV": "The substrate's conduction edge less the Fermi level.", "hole_barrier_eV": "The Fermi level less the substrate's valence edge.", "work_of_separation_J_per_m2": "The energy to part the interface into two relaxed slabs, with the film still strained.", "shortest_distance_across_A": "The shortest distance between an atom of the substrate and one of the film.", "interface_dipole_eV": "How far joining raises the film's levels against the substrate's, from where a common vacuum level puts them."}, "search": ["the learned potential PET-MAD, with D3's dispersion, relaxed 32 placings of 2 pairs of endings, and has a work of separation of 2.44 J/m² for this one", "LiNbO₃ ends, before relaxing and in one cell of its face, in O, O at 0.7 Å, O at 1.0 Å, Li₂Nb₂ at 1.7 Å (the cut goes through a plane of O₃, and leaves it partly filled, with O)", "YMg ends, before relaxing and in one cell of its face, in YMg, YMg at 2.7 Å"], "other_endings": ["in the same DFT with LiNbO₃ ending in O₂, O at 0.3 Å, Li₂Nb₂ at 1.0 Å, O₂ at 1.8 Å, which ranks 0.16 J/m² behind: electron barrier 0.46 eV, hole barrier 4.58 eV, dipole −0.78 eV and work of separation 2.32 J/m², with a bare ionisation energy of 9.14 eV for LiNbO₃ and Mg–O nearest across (its joined cell's furthest atom, of O, moved 1.59 Å; less sure, for a rearranged joined cell, a rearranged bare slab and the start of a reaction or of mixing)"], "bonding": "shortest distance across 2.02 Å (Mg–O, the film's atom first); contacts within 1.17 times their covalent radii and 0.7 Å of both atoms' shortest: Mg–O 4.9 per nm² at 2.02–2.10 Å, Y–O 14.7 per nm² at 2.25–2.46 Å", "structure": {"cell_A": [[5.47, 0.0, 0.0], [0.692, 7.455, 0.0], [0.0, 0.0, 48.0]], "symbols": "O O O Li Li Nb Nb O O O O O O Li Li Nb Nb O O O O O O Li Li Nb Nb O O O O O O Li Li Nb Nb O O O O O O Li Li Nb Nb O O O O O O Li Li Nb Nb O O O O O O Li Li Nb Nb O O O O O O Li Li Nb Nb O O O Y Mg Y Mg Y Mg Y Mg Y Mg Y Mg Y Mg Y Mg Y Mg Y Mg", "substrate_atoms": 80, "positions_from_the_learned_potential_A": [[4.63, 2.17, 7.46], [4.81, 6.32, 8.12], [1.18, 4.06, 8.35], [2.99, 3.81, 9.21], [3.47, 7.31, 9.09], [0.3, 2.28, 8.75], [0.8, 5.88, 8.99], [0.87, 0.36, 8.95], [2.83, 5.6, 9.94], [4.56, 2.82, 10.07], [1.86, 2.66, 10.52], [5.57, 5.58, 10.69], [3.44, 0.35, 10.91], [6.06, 7.44, 11.75], [0.36, 3.65, 11.54], [3.61, 5.85, 11.6], [3.25, 2.11, 11.59], [3.69, 4.09, 12.24], [5.2, 1.8, 12.5], [2.16, 6.52, 12.58], [4.91, 6.5, 13.16], [2.45, 1.79, 13.25], [0.98, 4.07, 13.49], [3.08, 3.73, 14.15], [2.74, 0.0, 14.15], [0.55, 2.1, 14.15], [0.89, 5.83, 14.15], [0.64, 0.35, 14.82], [2.79, 5.52, 15.06], [4.56, 2.76, 15.14], [1.82, 2.76, 15.72], [5.53, 5.52, 15.81], [3.37, 0.35, 16.05], [0.0, 0.0, 16.71], [0.35, 3.73, 16.71], [3.63, 5.83, 16.71], [3.28, 2.1, 16.71], [3.72, 4.07, 17.37], [5.18, 1.79, 17.61], [2.17, 6.49, 17.7], [4.91, 6.49, 18.28], [2.44, 1.79, 18.36], [0.98, 4.07, 18.6], [3.08, 3.73, 19.27], [2.74, 0.0, 19.27], [0.55, 2.1, 19.27], [0.89, 5.83, 19.27], [0.64, 0.35, 19.93], [2.79, 5.52, 20.17], [4.56, 2.76, 20.26], [1.82, 2.76, 20.83], [5.53, 5.52, 20.92], [3.37, 0.35, 21.16], [0.0, 0.0, 21.82], [0.35, 3.73, 21.82], [3.63, 5.83, 21.82], [3.28, 2.1, 21.82], [3.72, 4.07, 22.49], [5.17, 1.77, 22.75], [2.15, 6.48, 22.88], [4.86, 6.5, 23.48], [2.45, 1.82, 23.53], [0.94, 4.08, 23.86], [3.08, 3.7, 24.34], [2.63, 0.01, 24.28], [0.59, 2.12, 24.35], [0.92, 5.93, 24.37], [0.72, 0.34, 25.1], [2.82, 5.51, 25.4], [4.54, 2.57, 25.47], [1.73, 2.74, 26.05], [5.63, 5.68, 26.2], [3.31, 0.33, 26.97], [5.39, 0.04, 26.8], [5.82, 3.83, 26.68], [3.77, 5.8, 26.96], [3.28, 2.3, 27.01], [4.18, 3.96, 27.69], [2.57, 5.97, 28.57], [2.15, 2.41, 28.75], [2.68, 0.48, 40.34], [5.59, 2.34, 40.54], [5.42, 0.48, 37.85], [2.86, 2.34, 37.73], [2.68, 0.48, 35.1], [5.59, 2.34, 35.1], [5.36, 0.5, 32.38], [2.76, 2.27, 32.45], [2.9, 0.4, 29.46], [0.36, 2.25, 29.68], [3.03, 4.2, 40.34], [5.94, 6.07, 40.54], [5.76, 4.2, 37.85], [3.21, 6.07, 37.73], [3.02, 4.2, 35.1], [5.93, 6.07, 35.1], [5.73, 4.23, 32.42], [3.14, 6.13, 32.41], [3.21, 4.11, 29.74], [0.79, 6.11, 29.69]], "relaxed_positions_A": [[4.63, 2.17, 7.46], [4.81, 6.32, 8.12], [1.18, 4.06, 8.35], [2.99, 3.81, 9.21], [3.47, 7.31, 9.09], [0.3, 2.28, 8.75], [0.8, 5.88, 8.99], [0.87, 0.36, 8.95], [2.83, 5.6, 9.94], [4.56, 2.82, 10.07], [1.86, 2.66, 10.52], [5.57, 5.58, 10.69], [3.44, 0.35, 10.91], [6.06, 7.44, 11.75], [0.36, 3.65, 11.54], [3.61, 5.85, 11.6], [3.25, 2.11, 11.59], [3.69, 4.09, 12.24], [5.2, 1.8, 12.5], [2.16, 6.52, 12.58], [4.91, 6.5, 13.16], [2.45, 1.79, 13.25], [0.98, 4.07, 13.49], [3.08, 3.73, 14.15], [2.74, 0.0, 14.15], [0.55, 2.1, 14.15], [0.89, 5.83, 14.15], [0.64, 0.35, 14.82], [2.79, 5.52, 15.06], [4.56, 2.76, 15.14], [1.82, 2.76, 15.72], [5.53, 5.52, 15.81], [3.37, 0.35, 16.05], [0.0, 0.0, 16.71], [0.35, 3.73, 16.71], [3.63, 5.83, 16.71], [3.28, 2.1, 16.71], [3.72, 4.07, 17.37], [5.18, 1.79, 17.61], [2.17, 6.49, 17.7], [4.91, 6.49, 18.28], [2.44, 1.79, 18.36], [0.98, 4.07, 18.6], [3.08, 3.73, 19.27], [2.74, 0.0, 19.27], [0.55, 2.1, 19.27], [0.89, 5.83, 19.27], [0.64, 0.35, 19.93], [2.79, 5.52, 20.17], [4.56, 2.76, 20.26], [1.82, 2.76, 20.83], [5.53, 5.52, 20.92], [3.37, 0.35, 21.16], [0.0, 0.0, 21.82], [0.35, 3.73, 21.82], [3.63, 5.83, 21.82], [3.28, 2.1, 21.82], [3.72, 4.07, 22.49], [5.16, 1.79, 22.73], [2.14, 6.44, 22.84], [4.87, 6.51, 23.44], [2.43, 1.8, 23.49], [0.88, 4.06, 23.9], [3.03, 3.72, 24.33], [2.62, -0.01, 24.23], [0.56, 2.12, 24.36], [0.91, 5.94, 24.4], [0.75, 0.31, 25.12], [2.8, 5.49, 25.37], [4.46, 2.42, 25.48], [1.66, 2.75, 26.08], [5.54, 5.66, 26.17], [3.33, 0.3, 27.12], [5.35, 0.02, 26.82], [5.79, 3.86, 26.78], [3.71, 5.8, 26.97], [3.21, 2.28, 26.99], [4.06, 3.94, 27.66], [2.52, 5.94, 28.6], [2.13, 2.33, 28.77], [2.77, 0.47, 40.46], [5.68, 2.34, 40.66], [5.51, 0.47, 37.97], [2.95, 2.34, 37.86], [2.77, 0.47, 35.23], [5.68, 2.34, 35.23], [5.36, 0.52, 32.47], [2.75, 2.28, 32.5], [2.85, 0.34, 29.54], [0.42, 2.26, 29.86], [3.12, 4.2, 40.46], [6.03, 6.07, 40.66], [5.86, 4.2, 37.97], [3.3, 6.06, 37.86], [3.12, 4.2, 35.23], [6.02, 6.06, 35.23], [5.73, 4.26, 32.5], [3.12, 6.11, 32.47], [3.17, 4.06, 29.77], [0.79, 6.08, 29.79]], "largest_force_eV_per_A": 0.041}, "notes_on_the_results": {"warnings": ["LiNbO₃'s bare levels, and so the dipole, are those of its partly filled plane, and may be far from a real surface's. So may the line-up, where the crystals hardly bond.", "The crystals have begun to react or mix, and the values include that. These atoms have lost at least half of their shortest bonds to their own crystal, and are bonded to the other: 1 O of LiNbO₃ (from Li to Mg)."]}, "run_times": ["structure search with the learned potential PET-MAD and D3 (100 atoms): 360 s on 16 vCPUs (AMD EPYC).", "r²SCAN+rVV10 potentials and edges of a bulk crystal in our DFT code (10 atoms): 6 s on 16 vCPUs (AMD EPYC).", "HSE06 band edges of a bulk crystal in our DFT code (10 atoms): 9 s on 16 vCPUs (AMD EPYC).", "r²SCAN+rVV10 relaxation of a slab in our DFT code, 5 runs (20 to 100 atoms): 33 to 305 s each on 16 vCPUs (AMD EPYC, Intel Xeon).", "r²SCAN+rVV10 single point of a slab in our DFT code, 5 runs (20 to 100 atoms): 16 to 348 s each on 16 vCPUs (AMD EPYC, Intel Xeon)."]}